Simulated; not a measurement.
{"series": "The slip by 1/2[1 -1 1] on (1 1 0) in B2 IrAl, by biaxial strain", "what_changes": "the biaxial strain", "about": "These values are gathered from the members' own records, and the series may have further members that aren't given here. A pair of members is compared in the methods that have both. The methods disagree on it if two put it in opposite orders, each by more than any stated margin, and it's otherwise too close to tell if one is within that margin. Signs are counted likewise. A percentage is null where the mean size is within the margin. Agreement between methods doesn't show that they're right.", "quantities": [{"quantity": "the highest energy on the straight path, in mJ/m²", "methods_and_checks": [{"for": ["−2% of biaxial strain", "+2% of biaxial strain"], "about": "r²SCAN relaxed a member in the DFT code, with plane waves and PAW, and any other functional is a single point on that structure, scaled to its own volume but for HSE06 and TASK. The strain lies in the fault's plane, and the crystal is free along the normal. The energy of slip hasn't been checked against measurements. The effect of strain or of carriers hasn't been checked against measurements."}, {"for": ["none"], "about": "r²SCAN relaxed a member in the DFT code, with plane waves and PAW, and any other functional is a single point on that structure, scaled to its own volume but for HSE06 and TASK. The energy of slip hasn't been checked against measurements."}], "members": [{"member": "−2% of biaxial strain", "r2SCAN": 1270.0, "PBEsol": 1198.0, "RPBE": 1077.0, "LDA": 1223.0}, {"member": "none", "r2SCAN": 1445.0, "PBEsol": 1364.0, "RPBE": 1231.0, "LDA": 1401.0}, {"member": "+2% of biaxial strain", "r2SCAN": 1612.0, "PBEsol": 1540.0, "RPBE": 1401.0, "LDA": 1588.0}], "agreement": {"margin": 5.0, "all methods": {"on_each_member's_sign": {"agree": 3, "disagree": 0}, "on_each_pair's_order": {"agree": 3, "disagree": 0}}, "PBEsol against r2SCAN": {"on_each_member's_sign": {"agree": 3, "disagree": 0}, "on_each_pair's_order": {"agree": 3, "disagree": 0}, "mean_difference": -75.0, "mean_absolute_difference_as_percent_of_the_mean_size": 5.2, "mean_absolute_difference_in_changes_between_members_as_percent_of_their_mean_size": 2.6}, "RPBE against r2SCAN": {"on_each_member's_sign": {"agree": 3, "disagree": 0}, "on_each_pair's_order": {"agree": 3, "disagree": 0}, "mean_difference": -206.0, "mean_absolute_difference_as_percent_of_the_mean_size": 14.3, "mean_absolute_difference_in_changes_between_members_as_percent_of_their_mean_size": 6.1}, "LDA against r2SCAN": {"on_each_member's_sign": {"agree": 3, "disagree": 0}, "on_each_pair's_order": {"agree": 3, "disagree": 0}, "mean_difference": -38.3, "mean_absolute_difference_as_percent_of_the_mean_size": 2.7, "mean_absolute_difference_in_changes_between_members_as_percent_of_their_mean_size": 6.7}}}]}